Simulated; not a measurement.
{"reaction": "W(CH3)F5 + Al(CH3)3 → W(CH3)2F4 + Al(CH3)2F", "what": "Exchange of ligands in the gas: F on W changes places with CH3 on the Al of Al(CH3)3.", "about": "One reaction of two uncharged molecules in the gas. The first is a precursor for atomic layer or chemical vapour deposition, a fragment of one or the product of its earlier exchanges, and the other a co-reactant, etchant, by-product or radical that it may meet. Such reactions run where doses overlap, and are only analogues of those on a surface. The reaction was listed by rule, so the same pair may react faster in another way, and its molecules may never have been made. Each is taken as a monomer, though some, such as BH3 and many of Al's, dimerise. Formulas show which atoms are joined, and no multiple bonds.", "method": {"program": "PySCF 2.15.1, in Gaussian basis sets with density fitting. Elements beyond Kr have scalar-relativistic core potentials, and lighter ones no relativity.", "search": "The learned potential OrbMol-v2 searched each molecule's shapes, conformers and spins. It sought the path from random guesses with the bonds half made, and by drawing the free molecules together, and followed each saddle down on both sides. Isomers of one complex are taken to interconvert freely.", "structures": "The lowest few forms of each molecule and the lowest path's saddles were relaxed in ωB97X-D3(BJ), in def2-TZVP with def2-SVP on C and H. So were that path's intermediates, and the reactants' complex and the deepest one where the potential binds them by over 34 kJ/mol, in one whole spin. That functional also gave the harmonic vibrations (by finite differences), the dipoles, the Mayer bond orders and the Hirshfeld charges, whose free atoms are spherical, spin-restricted Hartree–Fock ones. A structure that is marked as repeated is ωB97X-V's instead, as are its vibrations.", "energies": "Single points on those structures in def2-TZVPD, with no counterpoise correction. ωB97M-V is the main method, and each molecule has the spin that is lowest in it. Open shells are unrestricted, and so is a singlet saddle, pair's complex or molecule with a partly filled d shell, where ωB97X-D3(BJ) finds that lower. Those states were tested for stability only in that functional, from which the others start. The d⁰ molecules of Cr, Ru and Os were tested too, unless a doubt says otherwise, but are taken as open shells only where all four functionals prefer that by 8 kJ/mol or more, since exact exchange favours it. Other singlet molecules are restricted and untested. r²SCAN has no exact exchange, and usually puts barriers too low. Spin–orbit coupling is left out, but for the levels of free O, OH and halogen atoms, which are from separate first-order PBE0 runs in our DFT code.", "CCSD(T)": "On restricted Hartree–Fock orbitals with a frozen core, in def2-TZVPP, plus MP2's change on going to def2-QZVPP. It isn't extrapolated to a complete basis. Transition metals' outer s and p shells, and the d shells of Ga to Br and In to I, are correlated in these valence bases with no counterpoise correction, which overbinds their saddles and complexes (by up to 26 kJ/mol, or 39%, in a few tests in MP2).", "thermal_terms": "Ideal gases at 1 bar, of rigid rotors with unscaled harmonic vibrations, each in one conformer. The entropy of modes under about 100 cm⁻¹ is damped by Grimme's formula. All the methods share these terms.", "rates": "Transition-state theory from the free reactants over each saddle, with Eckart's tunnelling. That is in series with their meeting, as hard spheres 5 Å across, and with the products' parting, by detailed balance with such a meeting (or for a single product, with its falling apart at kT/h). They're forward rates, in the limit of high pressure, with any complex in a steady state. An error of 10 kJ/mol changes one eightfold at 300 °C. The shared entropies' error can be tenfold too, and isn't in the spread."}, "known_errors": ["Against measurements on small molecules, ωB97M-V missed three of our five marks. Its reaction enthalpies are off by 7 kJ/mol on average (8%) in 27 cases with no transition metal, which passed, and by 20 (24%) in 14 with one, which missed. Its 16 rates of abstraction are off threefold on average, which passed. Its 12 other rates are off twentyfold, and their changes between like cases by 106%, which missed. The worst are its only two of transition metals: Ti(NMe2)4 with NH3 is ten million times too slow, for no known reason, and Fe(CO)4 with H2, which changes spin, 20,000 times too fast. Its 20 activation energies are off by 7 kJ/mol (42%), which missed. In that order CCSD(T), which lacks that Ti case, is off by 6%, 16%, elevenfold, eightfold and 21%. Four more cases have no calculated rate. Nearly all the rates are of silanes and germanes, and none is of Mo, W, Ru, Rh or Ir, nor of an exchange between centres, a silylation, an addition to an oxo or a transfer of O.", "In 47 random cases with a rate, most of them small, a separate search from other random starts gave one over ten times higher in 1 (2%), by 300,000 times, and over ten times lower in 2.", "DFT refines only the potential's lowest saddle for a stage, unless that fails. "], "molecules": {"W(CH3)F5": {"spin": "singlet", "reacting_bonds": ["W–F 1.84 Å, order 1.07"], "charges_e": ["W +0.93"], "dipole_D": 1.99, "symmetry_number": 1}, "Al(CH3)3": {"spin": "singlet", "reacting_bonds": ["Al–C 1.96 Å, order 1.05"], "dipole_D": 0.01, "symmetry_number": 6}, "W(CH3)2F4": {"spin": "singlet", "reacting_bonds": ["W–C 2.11 Å, order 1.07"], "charges_e": ["W +0.84"], "dipole_D": 1.3, "symmetry_number": 2}, "Al(CH3)2F": {"spin": "singlet", "reacting_bonds": ["Al–F 1.67 Å, order 1.06"], "charges_e": ["Al +0.65"], "dipole_D": 1.97, "symmetry_number": 2}}, "reaction_enthalpy_at_298_K_kJ_mol": {"ωB97M-V": -77.3, "PW6B95-D3(BJ)": -82.5, "PBE0-D3(BJ)": -76.6, "r²SCAN-D4": -70.0, "CCSD(T)": -88.4, "range": "18.4 kJ/mol, 23% of their mean size", "signs": "agree"}, "of_which_zero_point_kJ_mol": 5.6, "reaction_entropy_at_298_K_J_mol_K": -5.9, "ωB97M-V_reaction_free_energy_at_1_bar_kJ_mol": {"100 °C": -75.6, "200 °C": -75.7, "300 °C": -75.8, "400 °C": -76.0}, "paths": [{"whole_spin": "singlet", "tries": 88, "path": "The lowest found. A lower one may exist.", "stages": [{"no_barrier": "On the potential the free reactants can fall together into an intermediate with both the old and the new bonds with no barrier. ωB97X-D3(BJ) single points at 25 places on that approach, from +3 to -99 kJ/mol over those molecules in their lowest spins, show none over 4 kJ/mol, though one between two of them wouldn't show, and that functional and basis tend to bind more than ωB97M-V does."}, {"repeated": "So it was repeated in ωB97X-V, which gave any structure and vibrations here. ", "saddle_between": "an intermediate with both the old and the new bonds and the products' complex, by descents on the potential, whose saddle is like this one", "imaginary_mode_cm-1": "54i", "enthalpy_over_the_free_reactants_at_298_K_kJ_mol": {"ωB97M-V": -89.8, "PW6B95-D3(BJ)": -97.5, "PBE0-D3(BJ)": -84.4, "r²SCAN-D4": -84.3, "range": "13.2 kJ/mol, 15% of their mean size", "signs": "agree"}, "of_which_zero_point_kJ_mol": 8.8, "entropy_at_298_K_J_mol_K": -194.7, "parting": ["W–F 2.74 Å, order 0.11", "Al–C 2.82 Å, order 0.13"], "forming": ["W–C 2.16 Å, order 1.00", "Al–F 1.69 Å, order 0.89"], "charge_on_the_first_reactants_atoms_e": -0.22, "structure_Å": "W 0.00 0.00 0.00; C -0.20 -1.70 -1.25; H 0.81 -2.15 -1.23; H -0.94 -2.41 -0.87; H -0.44 -1.37 -2.27; F -2.46 -1.16 0.39; F -1.31 0.83 -1.03; F 1.07 0.72 -1.34; F 1.52 0.49 0.97; F 0.06 -1.38 1.26; Al -3.25 -0.76 1.83; C -1.12 1.06 1.51; H -0.62 2.05 1.56; H -2.17 1.28 1.23; H -1.02 0.59 2.51; C -4.82 0.36 1.64; H -5.74 -0.24 1.67; H -4.82 0.91 0.68; H -4.89 1.10 2.45; C -2.64 -1.67 3.43; H -1.59 -1.99 3.34; H -2.73 -1.04 4.33; H -3.24 -2.58 3.62"}], "lowest_complexes_found": [{"what": "the products' complex", "enthalpy_over_the_free_reactants_at_298_K_kJ_mol": {"ωB97M-V": -201.4, "PW6B95-D3(BJ)": -203.4, "PBE0-D3(BJ)": -186.6, "r²SCAN-D4": -193.4, "range": "16.8 kJ/mol, 9% of their mean size", "signs": "agree"}, "entropy_at_298_K_J_mol_K": -212.0, "parting": ["W–F 2.14 Å, order 0.40", "Al–C 4.36 Å, order 0.00"], "forming": ["W–C 2.11 Å, order 1.08", "Al–F 1.82 Å, order 0.57"], "other_bonds_between_the_two": ["F–Al 1.82 Å, order 0.57"], "charge_on_the_first_reactants_atoms_e": -0.07}, {"what": "an intermediate with both the old and the new bonds", "enthalpy_over_the_free_reactants_at_298_K_kJ_mol": {"ωB97M-V": -88.5, "PW6B95-D3(BJ)": -93.8, "PBE0-D3(BJ)": -81.3, "r²SCAN-D4": -86.7, "range": "12.5 kJ/mol, 14% of their mean size", "signs": "agree"}, "entropy_at_298_K_J_mol_K": -201.9, "parting": ["W–F 2.23 Å, order 0.30", "Al–C 2.34 Å, order 0.30"], "forming": ["W–C 2.23 Å, order 0.87", "Al–F 1.74 Å, order 0.71"], "charge_on_the_first_reactants_atoms_e": -0.16}, {"what": "the reactants' complex", "enthalpy_over_the_free_reactants_at_298_K_kJ_mol": {"ωB97M-V": -29.4, "PW6B95-D3(BJ)": -30.6, "PBE0-D3(BJ)": -27.1, "r²SCAN-D4": -33.2, "range": "6.1 kJ/mol, 20% of their mean size", "signs": "agree"}, "entropy_at_298_K_J_mol_K": -151.2, "parting": ["W–F 1.93 Å, order 0.74", "Al–C 1.97 Å, order 1.03"], "forming": ["W–C 4.00 Å, order 0.02", "Al–F 2.12 Å, order 0.20"], "charge_on_the_first_reactants_atoms_e": 0.25}]}], "rates": {"°C": [100, 200, 300, 400], "log10_rate_constant_cm3_per_molecule_and_s": {"ωB97M-V": [-9.5, -9.5, -9.5, -9.6], "PW6B95-D3(BJ)": [-9.5, -9.5, -9.4, -9.5], "PBE0-D3(BJ)": [-9.5, -9.5, -9.5, -9.8], "r²SCAN-D4": [-9.5, -9.5, -9.5, -9.8], "range": [0.0, 0.0, 0.1, 0.3]}, "ωB97M-V_log10_chance_per_collision": [0.0, 0.0, 0.0, -0.2], "ωB97M-V_limited_at_300_°C_by": "the reactants' meeting, so this is only a ceiling, and the need to line up can make the real rate far lower", "ωB97M-V_tunnelling_factor_at_the_highest_saddle": [1.0, 1.0, 1.0, 1.0]}, "doubts": ["Some of these results are doubtful; see the notes after them."], "notes_on_the_results": {"doubts": ["Its highest saddle lies below the free reactants in electronic energy, where transition-state theory overstates the rate."]}, "run_times": ["search over shapes, conformers and spins, with the learned potential OrbMol-v2, 4 runs (10 to 13 atoms): 19 to 35 s each on 4 vCPUs (AMD EPYC).", "ωB97X-D3(BJ) relaxations and vibrations, and single points in four functionals, in PySCF, 2 runs (10 to 13 atoms): 525 to 940 s each on 8 vCPUs (AMD EPYC).", "ωB97X-D3(BJ) relaxations and vibrations, and single points in four functionals, in PySCF, 2 runs (10 to 13 atoms): 127 to 320 s each on 4 vCPUs (AMD EPYC).", "search for a reaction's path, with the learned potential OrbMol-v2 (23 atoms): 642 s on 16 vCPUs (Intel Xeon).", "ωB97X-D3(BJ) single points along a path, in PySCF (23 atoms): 1,271 s on 16 vCPUs (AMD EPYC).", "ωB97X-D3(BJ) saddle search and vibrations, and single points in four functionals, in PySCF (23 atoms): 4,728 s on 16 vCPUs (AMD EPYC).", "ωB97X-V saddle search and vibrations, and single points in four functionals, in PySCF (23 atoms): 2,570 s on 32 vCPUs (AMD EPYC).", "ωB97X-D3(BJ) relaxation of a complex, its vibrations, and single points in four functionals, in PySCF, 3 runs (23 atoms): 2,151 to 4,186 s each on 16 vCPUs (AMD EPYC).", "CCSD(T) in a triple-zeta basis, and MP2 in that and a quadruple-zeta one, in PySCF, 2 runs (10 to 13 atoms): 1,614 to 2,491 s each on 16 vCPUs (AMD EPYC).", "CCSD(T) in a triple-zeta basis, and MP2 in that and a quadruple-zeta one, in PySCF, 2 runs (10 to 13 atoms): 176 to 398 s each on 8 vCPUs (AMD EPYC)."]}